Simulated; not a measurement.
{"formula": "Mg2IrAg2", "space_group": "I4/mmm", "property": "plasma frequency and Fermi velocity", "method": {"name": "r²SCAN", "program": "The DFT code and BoltzTraP2 26.3.1", "known_error": "In our tests on 28 metals, its plasma frequencies missed the measured ones by 13% in the median and were mostly too high, most of all in the magnets Fe and FeSn, at 1.7 and 2.6 times the measured."}, "notes": ["BoltzTraP2 interpolated the bands from 244 irreducible k-points. The sums over the Fermi surface are at 300 K, without spin–orbit coupling. The plasma frequency is Drude's, unscreened. All electrons are taken to have one mean free path λ, which isn't calculated. Correlations that make electrons heavier are left out."], "structure": {"cell": {"a": 3.17, "c": 16.371}, "sites": [["Mg", "4e", 0, 0, 0.4112], ["Ir", "2a", 0, 0, 0], ["Ag", "4e", 0, 0, 0.1954]], "relaxed_in": "r²SCAN", "starting_structure": "a guess, made by putting other elements into another crystal's structure, and relaxing or resizing it with learned potentials"}, "values": {"plasma_frequency_eV": 6.16, "rms_fermi_velocity_1e5_m_per_s": 9.32, "resistivity_times_mean_free_path_1e-16_ohm_m2": 12.5, "lowest_plasma_frequency_eV": 5.94, "highest_plasma_frequency_eV": 6.58, "resistivity_times_mean_free_path_along_best_axis_1e-16_ohm_m2": 11.6, "resistivity_times_mean_free_path_along_worst_axis_1e-16_ohm_m2": 13.0}, "ground_state": {"method": "r²SCAN", "program": "dft", "energy_above_hull_meV_per_atom": 4, "magnetic_order": "none"}, "notes_on_the_results": {"notes": ["The plasma frequency is 5.94 eV in the ab plane and 6.58 along c, with a root mean square of 6.16. On their own k-mesh, these sums have 0.28 states per eV and atom at the Fermi level.", "The resistivity times λ is 13.0 × 10⁻¹⁶ Ω m² in the ab plane and 11.6 along c, with a harmonic mean of 12.5."]}, "run_times": {"this_property": ["r²SCAN single point with band energies, 3 runs (5 atoms, 576 k-points): from 11 s (bands at 108 k-points) to 16 s (bands at 320 k-points) on 4 vCPUs (AMD EPYC), summing to 39 s.", "BoltzTraP2, band interpolation and Boltzmann transport, 2 runs (5 atoms, 5 bands): 9 s (244 irreducible k-points) and 11 s (108 irreducible k-points) on 4 vCPUs (AMD EPYC).", "Together these used 3.9 vCPU-minutes."]}}